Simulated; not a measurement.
{"material": "P-3m1 BaMg₂P₂(0001) on Fm-3m CeO₂(111)", "family": "junctions of semiconductors and insulators", "design": {"substrate": "CeO2", "film": "BaMg2P2", "fit": 1}, "method": "One abrupt interface between two stoichiometric slabs in vacuum, at 0 K, with the film strained to the substrate. Indices are on the axes of each space group's standard setting. Each crystal was relaxed beforehand in r²SCAN+rVV10 in VASP. The learned potential PET-MAD ranked its faces and endings, and with D3 chose the arrangement, and but for magnetic metals and some other magnets set the film's thinning and inner displacements and each slab's far face, which DFT holds as they are. r²SCAN+rVV10 in our DFT code (PAW, 480 eV, dipole correction) relaxed up to 6 Å on each side of the interface, and the same atoms of each slab alone, for up to three pairs of endings. The values are those of the pair with the highest work of separation less the cost of its two cuts, which is the potential's less what the bare slabs gain in DFT. Band edges are those of the unstrained bulk crystals in HSE06, plus any spin–orbit shift from r²SCAN in VASP, lined up by the atoms' potentials in each slab's middle, and followed to the interface along any field there.", "check_against_measurements": {"summary": "The valence offsets were compared with published measurements on 103 pairs, whatever face was measured, and the conduction offsets on 40, many of them derived from measured gaps. They were 0.91 and 0.93 eV off (root mean square). Half of the valence offsets were within 0.38 eV, but 19 missed by over 1 eV, and the worst by 3.9 eV. Sorted afterwards, those with a face that is said to be made neutral by a partly filled plane, or with a warning of a field, did no better than predicting no change, and those with a gap of over 6 eV were about 1.2 eV off. The work and the dipole are unchecked. About a fifth of the library was added after this comparison: most of its magnets, ordered alloys and semimetals, every crystal of over 24 atoms, and those with Pr, Nd or a noble gas.", "properties": {"valence offset": {"bar": "missed, with a mean error in a change of 0.92 eV, against a bar of 0.35 and 1.76 for predicting no change", "least_change_taken_as_resolved": "0.95 eV"}, "conduction offset": {"bar": "missed, with a mean error in a change of 0.70 eV, against a bar of 0.35 and 1.42 for predicting no change", "least_change_taken_as_resolved": "0.95 eV"}}}, "warnings": ["Nothing tests how far the two crystals would react in time, or whether this interface could be grown. Other faces, endings or oxygen contents can give very different values."], "substrate": {"formula": "CeO2", "space_group": "Fm-3m", "lattice_lengths_A": [5.422, 5.422, 5.422], "face": "(111)", "cells_in_the_ending": 1, "outer_planes_before_relaxing": "O, Ce at 0.8 Å, O at 1.6 Å", "on_the_relaxed_bare_face": "each element's outermost atom lies at a depth of 0.0 Å for O and 0.8 Å for Ce", "hse06_gap_eV": 3.48, "r2scan_rvv10_gap_without_spin_orbit_coupling_eV": 2.23, "spin_orbit_coupling_included": true, "bare_ionisation_energy_eV": 7.22, "bare_electron_affinity_eV": 3.74}, "film": {"formula": "BaMg2P2", "space_group": "P-3m1", "lattice_lengths_A": [4.35, 4.35, 7.578], "face": "(0001)", "cells_in_the_ending": 1, "outer_planes_before_relaxing": "Mg, P at 0.8 Å, Ba at 2.9 Å", "on_the_relaxed_bare_face": "each element's outermost atom lies at a depth of 0.0 Å for Mg, 0.5 Å for P and 2.7 Å for Ba", "note": "The lattice lengths are the unstrained crystal's, and the bare levels the strained film's.", "hse06_gap_eV": 1.76, "r2scan_rvv10_gap_without_spin_orbit_coupling_eV": 1.44, "spin_orbit_coupling_included": true, "bare_ionisation_energy_eV": 4.63, "bare_electron_affinity_eV": 2.88}, "fit": "3 cells of BaMg₂P₂(0001) on 4 of CeO₂(111), with [01-10] along [10-1], in 50.9 Å² and 117 atoms; the film is strained by +1.8% and +1.8% in the plane and −0.9% along its normal", "values": {"valence_offset_eV": 2.44, "conduction_offset_eV": 0.72, "work_of_separation_J_per_m2": 0.9, "shortest_distance_across_A": 2.02, "interface_dipole_eV": -0.15, "alignment": "staggered (type II), with the lower conduction edge in CeO₂ and the higher valence edge in BaMg₂P₂"}, "standard_errors": {}, "definitions": {"valence_offset_eV": "The film's valence edge less the substrate's.", "conduction_offset_eV": "The film's conduction edge less the substrate's.", "work_of_separation_J_per_m2": "The energy to part the interface into two relaxed slabs, with the film still strained.", "shortest_distance_across_A": "The shortest distance between an atom of the substrate and one of the film.", "interface_dipole_eV": "How far joining raises the film's levels against the substrate's, from where a common vacuum level puts them."}, "search": ["the learned potential PET-MAD, with D3's dispersion, relaxed 32 placings, and has a work of separation of 1.18 J/m² for this one", "CeO₂ ends, before relaxing and in one cell of its face, in O, Ce at 0.8 Å, O at 1.6 Å", "BaMg₂P₂ ends, before relaxing and in one cell of its face, in Mg, P at 0.8 Å, Ba at 2.9 Å"], "other_endings": [], "bonding": "shortest distance across 2.02 Å (Mg–O, the film's atom first); contacts within 1.17 times their covalent radii and 0.7 Å of both atoms' shortest: Mg–O 5.9 per nm² at 2.02 Å", "structure": {"cell_A": [[7.668, 0.0, 0.0], [-3.834, 6.641, 0.0], [0.0, 0.0, 53.76]], "symbols": "O Ce O O Ce O O Ce O O Ce O O Ce O O Ce O O Ce O O Ce O O Ce O O Ce O O Ce O O Ce O O Ce O O Ce O O Ce O O Ce O O Ce O O Ce O O Ce O O Ce O O Ce O O Ce O O Ce O O Ce O Mg P Ba P Mg Mg P Ba P Mg Mg P Ba P Mg Mg P Ba P Mg Mg P Ba P Mg Mg P Ba P Mg Mg P Ba P Mg Mg P Ba P Mg Mg P Ba P Mg", "substrate_atoms": 72, "positions_from_the_learned_potential_A": [[0.0, 0.0, 7.01], [1.92, 1.11, 7.77], [0.0, 2.21, 8.56], [1.92, 1.11, 10.09], [-0.0, 2.22, 10.88], [3.83, 6.64, 11.66], [0.0, 2.21, 13.22], [-0.0, 0.0, 14.0], [1.92, 1.11, 14.78], [-0.0, 0.0, 16.35], [1.92, 1.11, 17.13], [0.0, 2.21, 17.91], [1.94, 1.11, 19.49], [-0.01, 2.2, 20.24], [-3.83, 6.64, 21.0], [-0.06, 2.11, 22.61], [7.67, 0.0, 23.45], [1.8, 1.3, 24.36], [-1.91, 3.32, 7.01], [0.0, 4.43, 7.77], [-1.92, 5.54, 8.56], [0.0, 4.43, 10.09], [-1.92, 5.54, 10.88], [5.75, 3.32, 11.66], [-1.92, 5.53, 13.22], [5.75, 3.32, 14.0], [0.0, 4.43, 14.78], [5.75, 3.32, 16.35], [0.0, 4.43, 17.13], [-1.92, 5.53, 17.91], [0.0, 4.43, 19.48], [-1.93, 5.55, 20.24], [-1.91, 3.35, 21.09], [-1.97, 5.63, 22.62], [-1.88, 3.32, 23.34], [-0.0, 4.43, 23.86], [3.84, 0.0, 7.01], [5.75, 1.11, 7.77], [3.84, 2.21, 8.56], [5.75, 1.11, 10.09], [3.83, 2.22, 10.88], [0.0, 6.64, 11.66], [3.83, 2.21, 13.22], [3.83, 0.0, 14.0], [5.75, 1.11, 14.78], [3.83, 0.0, 16.35], [5.75, 1.11, 17.13], [3.83, 2.21, 17.91], [5.73, 1.12, 19.49], [3.83, 2.21, 20.25], [0.02, 6.62, 21.09], [3.84, 2.22, 22.61], [-0.03, 6.61, 23.34], [5.64, 0.91, 24.36], [1.92, 3.32, 7.01], [3.84, 4.43, 7.77], [1.92, 5.54, 8.56], [3.84, 4.43, 10.09], [1.92, 5.54, 10.88], [1.92, 3.32, 11.66], [1.92, 5.53, 13.22], [1.92, 3.32, 14.0], [3.83, 4.43, 14.78], [1.92, 3.32, 16.35], [3.83, 4.43, 17.13], [1.92, 5.53, 17.91], [3.83, 4.4, 19.49], [1.93, 5.54, 20.24], [1.89, 3.31, 21.09], [2.03, 5.53, 22.61], [1.9, 3.36, 23.34], [4.05, 4.43, 24.36], [-0.01, 4.42, 46.75], [1.27, 2.21, 46.22], [2.55, 4.43, 44.07], [-0.0, 4.43, 42.02], [1.27, 2.21, 41.26], [-0.0, 4.43, 39.41], [1.28, 2.21, 38.66], [2.55, 4.43, 36.58], [-0.0, 4.43, 34.51], [1.27, 2.21, 33.75], [-0.0, 4.43, 31.9], [1.28, 2.21, 31.15], [2.46, 4.42, 29.01], [-0.0, 4.43, 26.75], [1.43, 1.91, 26.24], [3.82, 6.64, 46.75], [5.1, 4.42, 46.22], [-1.28, 6.64, 44.07], [3.83, 6.64, 42.02], [5.11, 4.43, 41.26], [3.83, 6.64, 39.41], [5.11, 4.43, 38.66], [-1.28, 6.64, 36.58], [3.83, 6.64, 34.51], [5.11, 4.43, 33.75], [3.83, 6.64, 31.9], [5.11, 4.43, 31.15], [-1.23, 6.57, 29.01], [7.67, 0.0, 27.16], [4.77, 4.45, 26.23], [3.82, 2.21, 46.75], [1.27, 6.64, 46.22], [6.39, 2.21, 44.07], [3.83, 2.21, 42.02], [1.27, 6.64, 41.26], [3.83, 2.21, 39.41], [1.28, 6.64, 38.66], [6.39, 2.21, 36.58], [3.83, 2.21, 34.51], [1.27, 6.64, 33.75], [3.83, 2.21, 31.9], [1.28, 6.64, 31.15], [-1.24, 2.3, 29.01], [3.84, 2.21, 27.18], [5.3, 0.28, 26.24]], "relaxed_positions_A": [[0.0, 0.0, 7.01], [1.92, 1.11, 7.77], [0.0, 2.21, 8.56], [1.92, 1.11, 10.09], [-0.0, 2.22, 10.88], [3.83, 6.64, 11.66], [0.0, 2.21, 13.22], [0.0, 0.0, 14.0], [1.92, 1.11, 14.78], [0.0, 0.0, 16.35], [1.92, 1.11, 17.13], [0.0, 2.21, 17.91], [1.93, 1.11, 19.49], [-0.01, 2.2, 20.26], [-3.83, 6.64, 21.0], [-0.06, 2.1, 22.62], [7.67, -0.0, 23.48], [1.82, 1.29, 24.36], [-1.91, 3.32, 7.01], [0.0, 4.43, 7.77], [-1.92, 5.54, 8.56], [0.0, 4.43, 10.09], [-1.92, 5.54, 10.88], [5.75, 3.32, 11.66], [-1.92, 5.53, 13.22], [5.75, 3.32, 14.0], [0.0, 4.43, 14.78], [5.75, 3.32, 16.35], [0.0, 4.43, 17.13], [-1.92, 5.53, 17.91], [0.0, 4.43, 19.49], [-1.93, 5.55, 20.26], [-1.92, 3.34, 21.08], [-1.98, 5.64, 22.62], [-1.89, 3.32, 23.34], [0.0, 4.43, 23.79], [3.84, 0.0, 7.01], [5.75, 1.11, 7.77], [3.84, 2.21, 8.56], [5.75, 1.11, 10.09], [3.83, 2.22, 10.88], [0.0, 6.64, 11.66], [3.83, 2.21, 13.22], [3.83, 0.0, 14.0], [5.75, 1.11, 14.78], [3.83, 0.0, 16.35], [5.75, 1.11, 17.13], [3.83, 2.21, 17.91], [5.74, 1.12, 19.49], [3.83, 2.21, 20.25], [0.02, 6.63, 21.08], [3.83, 2.21, 22.61], [-0.02, 6.62, 23.34], [5.64, 0.93, 24.36], [1.92, 3.32, 7.01], [3.84, 4.43, 7.77], [1.92, 5.54, 8.56], [3.84, 4.43, 10.09], [1.92, 5.54, 10.88], [1.92, 3.32, 11.66], [1.92, 5.53, 13.22], [1.92, 3.32, 14.0], [3.83, 4.43, 14.78], [1.92, 3.32, 16.35], [3.83, 4.43, 17.13], [1.92, 5.53, 17.91], [3.83, 4.41, 19.49], [1.93, 5.54, 20.26], [1.9, 3.31, 21.08], [2.04, 5.54, 22.62], [1.91, 3.34, 23.34], [4.04, 4.42, 24.36], [-0.01, 4.42, 46.79], [1.27, 2.21, 46.26], [2.55, 4.43, 44.12], [-0.0, 4.43, 42.06], [1.27, 2.21, 41.31], [-0.0, 4.43, 39.45], [1.28, 2.21, 38.7], [2.55, 4.43, 36.63], [-0.0, 4.43, 34.55], [1.27, 2.21, 33.79], [-0.0, 4.43, 31.94], [1.28, 2.21, 31.19], [2.48, 4.43, 29.09], [-0.0, 4.42, 26.69], [1.47, 1.87, 26.26], [3.82, 6.64, 46.79], [5.1, 4.42, 46.26], [-1.28, 6.64, 44.12], [3.83, 6.64, 42.06], [5.11, 4.43, 41.31], [3.83, 6.64, 39.45], [5.11, 4.43, 38.7], [-1.28, 6.64, 36.63], [3.83, 6.64, 34.55], [5.11, 4.43, 33.79], [3.83, 6.64, 31.94], [5.11, 4.43, 31.19], [-1.25, 6.58, 29.09], [7.67, -0.0, 27.15], [4.72, 4.42, 26.26], [3.82, 2.21, 46.79], [1.27, 6.64, 46.26], [6.38, 2.21, 44.12], [3.83, 2.21, 42.06], [1.27, 6.64, 41.31], [3.83, 2.21, 39.45], [1.28, 6.64, 38.7], [6.39, 2.21, 36.63], [3.83, 2.21, 34.55], [1.27, 6.64, 33.79], [3.83, 2.21, 31.94], [1.28, 6.64, 31.19], [-1.24, 2.27, 29.09], [3.83, 2.21, 27.26], [5.31, 0.34, 26.26]], "largest_force_eV_per_A": 0.02}, "run_times": ["structure search with the learned potential PET-MAD and D3 (117 atoms): 156 s on 16 vCPUs (AMD EPYC).", "r²SCAN+rVV10 potentials and edges of a bulk crystal in our DFT code (3 atoms): 14 s on 16 vCPUs (AMD EPYC).", "HSE06 band edges of a bulk crystal in our DFT code (3 atoms): 74 s on 16 vCPUs (AMD EPYC).", "r²SCAN+rVV10 potentials and edges of a bulk crystal in our DFT code (5 atoms): 4 s on 16 vCPUs (AMD EPYC).", "HSE06 band edges of a bulk crystal in our DFT code (5 atoms): 8 s on 16 vCPUs (AMD EPYC).", "r²SCAN+rVV10 relaxation of a slab in our DFT code, 2 runs (72 to 117 atoms): 618 to 17,897 s each on 16 vCPUs (AMD EPYC, Intel Xeon).", "r²SCAN+rVV10 single point of a slab in our DFT code, 2 runs (72 to 117 atoms): 206 to 4,635 s each on 16 vCPUs (AMD EPYC, Intel Xeon).", "r²SCAN+rVV10 relaxation of a slab in our DFT code (45 atoms): 90 s on 16 vCPUs (Intel Xeon).", "r²SCAN+rVV10 single point of a slab in our DFT code (45 atoms): 57 s on 16 vCPUs (Intel Xeon)."]}